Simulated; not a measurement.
{"formula": "Ba2SiO4", "space_group": "Pnma", "property": "pair of antisites", "of": {"defect": "Ba and Si on each other's sites", "ends_as": "another defect, in which an exchanged atom lies far from the site that it was given", "charge": 0}, "method": {"name": "r²SCAN supercell, relaxed in a fixed cell", "program": "dft", "known_error": "It wasn't checked against measurement; in our tests larger cells changed it by up to 0.52 eV, and may change it by more where the two atoms aren't neighbours or leave their sites."}, "notes": ["Two nearby atoms of unlike elements, from among Ba and Si, were exchanged in a supercell of 112 atoms that repeats every 12.7 Å, and all atoms were relaxed in the fixed cell.", "Only the neutral defect was calculated, though in a crystal with a gap a charged one may cost less.", "An element's sites are numbered in the order in which the structure lists them.", "The remaining notes are on the crystal's structure and ground state.", "The gap in r²SCAN is typically 20 to 30% too narrow, by our tests."], "caution": "Some of these results are doubtful; see the notes after them.", "values": {"energy_to_exchange_two_nearby_atoms_eV": 12.17}, "structure": {"cell": {"a": 7.521, "b": 5.802, "c": 10.257}, "sites": [["Ba", "4c", 0.0086, 0.25, 0.1943], ["Ba", "4c", 0.339, 0.25, 0.9155], ["Si", "4c", 0.272, 0.25, 0.5794], ["O", "4c", 0.1941, 0.25, 0.4291], ["O", "4c", 0.4885, 0.25, 0.584], ["O", "8d", 0.1928, 0.0189, 0.6498]], "relaxed_in": "r²SCAN", "starting_structure": "a guess, made by putting other elements into another crystal's structure, and relaxing or resizing it with learned potentials"}, "ground_state": {"method": "r²SCAN", "program": "dft", "energy_above_hull_meV_per_atom": 0, "magnetic_order": "none"}, "notes_on_the_results": {"notes": ["The cheapest pair is Ba2–Si (3.45 Å), whose exchange takes 12.17 eV.", "The exchanged Si ends 1.9 Å from the site that it was given, so the energy is that of what the swap turns into, and not of a plain pair of antisites. The distances that shorten by 0.4 Å or more, to under 3.6 Å, are 1 Ba–O from 2.92 to 2.43 Å, 2 O–Si from 2.88 to 1.56 Å, 1 O–Si from 3.11 to 1.57 Å, 2 Ba–O from 3.23 to 2.54 Å, 2 Ba–O from 3.08 to 2.61 Å, 1 Ba–O from 3.11 to 2.67 Å and 17 more, which may include new bonds. In all, 2 Ba, 1 Si and 6 O move by 0.7 to 1.9 Å.", "The crystal's gap in r²SCAN is 5.40 eV, and the swap leaves 14.0 electrons in it, about 0.7 eV above the valence band (from 0.4 to 1.0 eV in this cell), and 2.0 empty states in it, about 2.4 eV above the valence band, and 2.0 empty states in it, about 4.6 eV above the valence band, and 2.0 empty states in it, about 5.1 eV above the valence band. Further filled levels lie up to about 0.2 eV above the valence band.", "One Ba lies 7.3 Å away, about as far as the supercell reaches, yet its bond to one O, which is 6.2 Å from the defect, goes from 3.11 to 3.36 Å. So the distortion may be that of the defect and its copies together, and a lone one's may differ. A learned potential (PET-OMat) gave DFT its first guesses. It also pushed the atoms around this pair to look for other minima, and the lowest that it reached in that way went back in DFT. Also relaxed: Ba2–Si (3.48 Å), 0.35 eV higher. Further pairs were relaxed only with that potential, which puts Ba1–Si (3.54 Å) and Ba2–Si (3.26 Å) higher, though it can misrank them, but can't rule out Ba1–Si (3.32 Å).", "The remaining notes are on the crystal's structure and ground state.", "The crystal's relaxation began in space group P2_1/c with 28 atoms in the primitive cell, and ended within 0.03 Å of the higher symmetry of space group Pnma."]}, "run_times": {"this_property": ["The learned potential PET-OMat, relaxations of a supercell with an antisite pair (112 atoms, 5 defect positions): 2.4 min on 16 vCPUs (Intel Xeon).", "r²SCAN relaxation in a fixed cell, 5 runs (112 atoms, 4 k-points): from 43 s (7 steps) to 2.9 min (spin-polarised, 13 steps) on 16 vCPUs, summing to 7.0 min.", "r²SCAN single point, 8 runs: from 9 s (28 atoms, 48 k-points) to 72 s (112 atoms, 12 k-points) on 16 vCPUs, summing to 6.9 min.", "r²SCAN single point (28 atoms, 16 k-points): 16 s on 4 vCPUs (AMD EPYC).", "Together these used 4.4 vCPU-hours.", "Its runs, timed or not, include those on the perfect crystal."]}}